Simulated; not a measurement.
{"series": "Competing phases: perovskite ATiO₃ with 4 Sn for Ti in 8 formula units, with its cations in a quasi-random order, stress-free", "what_changes": "A", "about": "These values are gathered from the members' own records, and the series may have further members that aren't given here. A pair of members is compared in the methods that have both. The methods disagree on it if two put it in opposite orders, each by more than any stated margin, and it's otherwise too close to tell if one is within that margin. Signs are counted likewise. A percentage is null where the mean size is within the margin. Agreement between methods doesn't show that they're right.", "quantities": [{"quantity": "its energy over the compounds into which it could split, in meV per formula unit", "methods_and_checks": ["DFT in VASP at 0 K, in small ordered cells, from structures that the learned potential PET-MAD proposed. Each functional has its own relaxations, but for HSE06, which is on the r²SCAN+rVV10 structures. For such cells it has no check against measurements. A doped cell is one arrangement in one shape of cell, either of which can decide the sign of a change."], "members": [{"member": "Ba", "note": "As the cell repeats, its added Sn atoms form an endless network of sites under 4 Å apart.", "r²SCAN+rVV10": -4.0, "PBEsol": -4.1, "LDA": -3.1, "HSE06": -0.9}, {"member": "Ca", "note": "As the cell repeats, its added Sn atoms form an endless network of sites under 4 Å apart.", "r²SCAN+rVV10": 47.3, "PBEsol": 49.1, "LDA": 52.5, "HSE06": 48.9}, {"member": "Sr", "note": "As the cell repeats, its added Sn atoms form an endless network of sites under 4 Å apart.", "r²SCAN+rVV10": 40.7, "PBEsol": 47.4, "LDA": 49.4, "HSE06": 45.5}], "agreement": {"margin": 1.5, "all methods": {"on_each_member's_sign": {"agree": 2, "disagree": 0, "too_close_to_tell": 1}, "on_each_pair's_order": {"agree": 3, "disagree": 0}}, "PBEsol against r²SCAN+rVV10": {"on_each_member's_sign": {"agree": 3, "disagree": 0}, "on_each_pair's_order": {"agree": 3, "disagree": 0}, "mean_difference": 2.8, "mean_absolute_difference_as_percent_of_the_mean_size": 9.3, "mean_absolute_difference_in_changes_between_members_as_percent_of_their_mean_size": 13.3}, "LDA against r²SCAN+rVV10": {"on_each_member's_sign": {"agree": 3, "disagree": 0}, "on_each_pair's_order": {"agree": 3, "disagree": 0}, "mean_difference": 4.93, "mean_absolute_difference_as_percent_of_the_mean_size": 16.1, "mean_absolute_difference_in_changes_between_members_as_percent_of_their_mean_size": 15.2}, "HSE06 against r²SCAN+rVV10": {"on_each_member's_sign": {"agree": 2, "disagree": 0, "too_close_to_tell": 1}, "on_each_pair's_order": {"agree": 3, "disagree": 0}, "mean_difference": 3.17, "mean_absolute_difference_as_percent_of_the_mean_size": 10.3, "mean_absolute_difference_in_changes_between_members_as_percent_of_their_mean_size": 6.2}}}]}